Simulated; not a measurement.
{"solid": "RhF5", "about": "A crystal that was tested as a rival to conductors in their atomic layer deposition. It may be unstable, or no solid at these temperatures. It was relaxed from a database's structure, with no shaking. No other forms were searched, so this needn't be the lowest or the usual one.", "method": "Plane-wave PAW DFT, with no Hubbard U or spin–orbit coupling. rev-vdW-DF2 made the structures, and the other functionals are single points on those. Each energy had a search for lower electronic states, and is extrapolated to no smearing. optB88-vdW is close kin to rev-vdW-DF2, so their agreement shows little, and RPBE has no dispersion, which leaves layered and molecular crystals strained or unbound. Every functional's thermal terms come from rev-vdW-DF2's harmonic phonons (by phonopy), at a fixed volume, with no electronic, magnetic or configurational entropy. Melting, sublimation and other changes of phase are ignored.", "lab_check": "This sort of solid hasn't been checked against measurements here.", "formation_in_eV_an_atom": {"from": "solid Rh and F₂ as an ideal gas at 1 bar", "static_energy": {"rev-vdW-DF2": -1.414, "r²SCAN+rVV10": -1.556, "optB88-vdW": -1.482, "RPBE": -1.285}, "agreement_on_that": "The methods agree on the sign, and range over 0.27 eV an atom, or 19% of their mean.", "enthalpy_at_298_K": {"rev-vdW-DF2": -1.395, "r²SCAN+rVV10": -1.538, "optB88-vdW": -1.463, "RPBE": -1.266}, "free_energy_at_200_°C": {"rev-vdW-DF2": -1.083, "r²SCAN+rVV10": -1.225, "optB88-vdW": -1.151, "RPBE": -0.954}, "free_energy_at_300_°C": {"rev-vdW-DF2": -1.019, "r²SCAN+rVV10": -1.162, "optB88-vdW": -1.087, "RPBE": -0.89}, "free_energy_at_400_°C": {"rev-vdW-DF2": -0.956, "r²SCAN+rVV10": -1.099, "optB88-vdW": -1.024, "RPBE": -0.827}}, "in_rev-vdW-DF2": {"space_group": "P2_1/c (14)", "volume_in_Å³_an_atom": 13.63, "shortest_distances_in_Å": {"F–F": 2.626, "F–Rh": 1.835}, "structure": {"cell": {"a_Å": 5.507, "b_Å": 9.846, "c_Å": 12.277, "alpha": 90.0, "beta": 100.687, "gamma": 90.0}, "fractional_positions": "Rh 0.5026 0.2467 0.4956; Rh 0.4974 0.7467 0.0044; Rh 0.4974 0.7533 0.5044; Rh 0.5026 0.2533 0.9956; Rh 0.8015 0.4973 0.7016; Rh 0.1985 0.9973 0.7984; Rh 0.1985 0.5027 0.2984; Rh 0.8015 0.0027 0.2016; F 0.4064 0.1695 0.3573; F 0.5936 0.6695 0.1427; F 0.5936 0.8305 0.6427; F 0.4064 0.3305 0.8573; F 0.6858 0.0945 0.5447; F 0.3142 0.5945 0.9553; F 0.3142 0.9055 0.4553; F 0.6858 0.4055 0.0447; F 0.7702 0.3306 0.4545; F 0.2298 0.8306 0.0455; F 0.2298 0.6694 0.5455; F 0.7702 0.1694 0.9545; F 0.2305 0.1805 0.5446; F 0.7695 0.6805 0.9554; F 0.7695 0.8195 0.4554; F 0.2305 0.3195 0.0446; F 0.6071 0.3292 0.6477; F 0.3929 0.8292 0.8523; F 0.3929 0.6708 0.3523; F 0.6071 0.1708 0.1477; F 0.3043 0.4153 0.4485; F 0.6957 0.9153 0.0515; F 0.6957 0.5847 0.5515; F 0.3043 0.0847 0.9485; F 0.9794 0.6503 0.7536; F 0.0206 0.1503 0.7464; F 0.0206 0.3497 0.2464; F 0.9794 0.8497 0.2536; F 0.0638 0.4254 0.6478; F 0.9362 0.9254 0.8522; F 0.9362 0.5746 0.3522; F 0.0638 0.0746 0.1478; F 0.8954 0.4123 0.8369; F 0.1046 0.9123 0.6631; F 0.1046 0.5877 0.1631; F 0.8954 0.0877 0.3369; F 0.5182 0.5655 0.7397; F 0.4818 0.0655 0.7603; F 0.4818 0.4345 0.2603; F 0.5182 0.9345 0.2397"}, "phonons": {"atoms_in_the_supercell": 96, "highest_in_cm⁻¹_with_no_LO–TO_splitting": 706, "zero_point_energy_in_eV_an_atom": 0.057, "entropy_at_298_K_in_J/K_a_mole_of_formula_units": 153.4}}, "Kohn–Sham_gap_in_eV_on_the_k-mesh,_which_can_miss_the_band_edges_or_a_crossing": {"rev-vdW-DF2": 0.09, "r²SCAN+rVV10": 0.46, "optB88-vdW": 0.11, "RPBE": 0.14}, "moments_in_μB": {"rev-vdW-DF2": {"largest_on_an_atom": 1.1, "net_a_formula_unit": 2.0}, "r²SCAN+rVV10": {"largest_on_an_atom": 1.18, "net_a_formula_unit": 2.0}, "optB88-vdW": {"largest_on_an_atom": 1.11, "net_a_formula_unit": 2.0}, "RPBE": {"largest_on_an_atom": 1.12, "net_a_formula_unit": 2.0}}, "doubts": ["Only collinear magnetic orders that fit this cell were searched. Without a U these functionals describe such a salt's open d shells poorly."], "run_times": ["rev-vdW-DF2 relaxation of a crystal, 2 runs (48 atoms): 33 to 34 s each on 16 vCPUs (AMD EPYC).", "rev-vdW-DF2 single point, with a search for lower electronic states, 2 runs (48 atoms): 94 to 109 s each on 16 vCPUs (AMD EPYC).", "r²SCAN+rVV10 single point, with a search for lower electronic states (48 atoms): 118 s on 16 vCPUs (AMD EPYC).", "optB88-vdW single point, with a search for lower electronic states (48 atoms): 109 s on 16 vCPUs (AMD EPYC).", "RPBE single point, with a search for lower electronic states (48 atoms): 74 s on 16 vCPUs (AMD EPYC).", "rev-vdW-DF2 forces for phonopy's finite displacements, in the DFT code (96 atoms): 1,336 s on 16 vCPUs (AMD EPYC)."]}